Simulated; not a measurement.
{"formula": "Cs2HgF6", "space_group": "P6_3mc", "property": "magnetic ground state among collinear orders", "method": {"name": "r²SCAN", "program": "dft", "known_error": "On insulators without a U in our tests, it told rightly whether a magnet has a net moment or is an antiferromagnet in 124 of 135, missed measured ordered moments by 0.4 μB on average, and gave an order to 9 of 22 that really have none. Its competing phases and elements may have used any of our builds. Put on one zero, their energies agreed within 0.13 meV per atom in nine of ten, but about one magnetic run in fifty ended in another state."}, "notes": ["The moments are spins alone, and a site's is that within a sphere whose radius is about 0.4 of its atom's shortest bond.", "A label such as F1 counts that element's sites, in the structure's order.", "The values with spin–orbit coupling rest on a further run, with no atom moved and the spins started along c. All the others leave it out.", "The gap of a halide in r²SCAN is typically 25 to 35% too narrow, by our tests."], "caution": "Some of these results are doubtful; see the notes after them.", "structure": {"cell": {"a": 6.415, "c": 10.229}, "sites": [["Cs", "2a", 0, 0, 0], ["Cs", "2b", "1/3", "2/3", 0.2304], ["Hg", "2b", "1/3", "2/3", 0.8448], ["F", "6c", 0.174, 0.826, 0.7378], ["F", "6c", 0.4848, 0.5152, 0.9643]], "relaxed_in": "r²SCAN", "starting_structure": "a guess, made by putting other elements into another crystal's structure, and relaxing or resizing it with learned potentials"}, "values": {"magnetic_order": "antiferromagnetic", "kind_of_order_is_decided_in_this_method": true, "net_moment_μB_per_formula_unit": 0.0, "site_moments_μB": {"Hg": [0.57, -0.57], "F1": [0.23, -0.23], "F2": [0.25, -0.25]}, "with_spin_orbit": {"sizes_of_spin_moments_μB": {"Hg": 0.57, "F": 0.23}}, "without_it_on_the_same_k_points": {"sizes_of_spin_moments_μB": {"Hg": 0.57, "F": 0.24}}, "list_of_orders": [{"order": "the ground state's order (spins opposed in 1/3 of the Hg–Hg pairs at 6.31 Å and 2/3 at 6.41 Å)", "energy_meV_per_magnetic_atom": -0.7}, {"order": "spins opposed in half of the Hg–Hg pairs at 6.31 Å and 2/3 at 6.41 Å", "energy_meV_per_magnetic_atom": -0.7}, {"order": "spins opposed in 2/3 of the Hg–Hg pairs at 6.31 Å and 2/3 at 6.41 Å", "energy_meV_per_magnetic_atom": -0.6}, {"order": "parallel spins", "energy_meV_per_magnetic_atom": 0}, {"order": "spins opposed in all of the Hg–Hg pairs at 6.31 Å and none at 6.41 Å", "energy_meV_per_magnetic_atom": 1.1}]}, "ground_state": {"method": "r²SCAN", "program": "dft", "energy_above_hull_meV_per_atom": 0}, "notes_on_the_results": {"notes": ["By their coarse meshes of k-points, the list's energies can be several meV off.", "Learned potentials relaxed some other structures of this formula and put them higher, and DFT didn't calculate them, so one may still be lower.", "Spins are opposed in 1/3 of the Hg–Hg pairs at 6.31 Å and in 2/3 at 6.41 Å. The spins form (100) layers 1.9 to 3.7 Å apart, two up and two down. With its spins parallel, the net moment is 2.00 μB per formula unit, which counts the spin outside the spheres too.", "This is the lowest state found from seven collinear starts. The list's distances and energies, per Hg, are from rougher runs with fewer k-points, on the structure relaxed from parallel spins. With the full k-points, and relaxed only where that promised a gain, this state lies 0.7 meV per Hg below parallel spins. Relaxing this order promised next to no gain, so its structure is the one to which the parallel start relaxed. The list leaves out further states, from +0.5 up."]}}